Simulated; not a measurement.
{"formula": "Gd3AcV4O16", "space_group": "C222", "property": "Bader charges", "method": {"name": "r²SCAN, with Bader's analysis of the density", "program": "our DFT code", "known_error": "In our tests on over 100 crystals, our DFT code's and VASP's mean charges of an element differed by 0.01 e in the median, and by about 0.3 e at most, in perchlorates, where our DFT code's match a calculation with all the electrons."}, "notes": ["A Bader charge is not an oxidation state: in a salt it's usually smaller, and in an alloy it also counts how the atoms share the space.", "Our own script averages the atoms' charges, and gives any maximum of the density on a bond between two like atoms of a non-metal or metalloid to those atoms.", "The values leave out spin–orbit coupling.", "The remaining notes are on the crystal's structure and ground state.", "In a wide-gap oxide of Ti, V, Nb, Ta, Mo or W, the gap in r²SCAN is typically 0 to 15% below the measured edge of absorption, by our tests.", "r²SCAN can choose the wrong magnetic order, or give one to a crystal that really has none."], "caution": "The crystal's structure or ground state is in some doubt; see the notes after the results.", "values": {"mean_charges_e": {"Gd": 2.26, "Ac": 2.37, "V": 2.26, "O": -1.14}, "mean_basin_volumes_Å3": {"Gd": 14.2, "Ac": 20.1, "V": 7.5, "O": 15.8}}, "structure": {"cell": {"a": 6.442, "b": 10.295, "c": 10.408}, "sites": [["Gd", "2a", 0, 0, 0], ["Gd", "4k", 0.25, 0.25, 0.2432], ["Ac", "2c", 0.5, 0, 0.5], ["V", "2b", 0, 0.5, 0], ["V", "2d", 0, 0, 0.5], ["V", "4k", 0.25, 0.25, 0.7624], ["O", "8l", 0.0766, 0.3366, 0.6732], ["O", "8l", 0.0786, 0.1581, 0.8493], ["O", "8l", 0.1609, 0.0935, 0.4075], ["O", "8l", 0.1696, 0.4095, 0.0898]], "relaxed_in": "r²SCAN", "starting_structure": "a guess, made by putting other elements into another crystal's structure, and relaxing or resizing it with learned potentials"}, "ground_state": {"method": "r²SCAN", "program": "our DFT code", "energy_above_hull_meV_per_atom": 15, "magnetic_order": "ferrimagnetic", "kind_of_order_is_decided_in_this_method": false}, "notes_on_the_results": {"notes": ["The remaining notes are on the crystal's structure and ground state.", "The magnetic order is undecided, since the lowest states are too close to rank with confidence."]}, "run_times": {"this_property": ["Our DFT code, r²SCAN single point with Bader charges (24 atoms, 120 k-points, spin-polarised): 1.7 min on 16 vCPUs (Intel Xeon)."]}}